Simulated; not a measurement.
{"series": "Ordered monolayers: R = 12,12,12-trifluorododecyl; bare Mo(110); 4.09 molecules per nm²", "what_changes": "the head", "about": "These values are gathered from the members' own records, and the series may have further members that aren't given here. A pair of members is compared in the methods that have both. The methods disagree on it if two put it in opposite orders, each by more than any stated margin, and it's otherwise too close to tell if one is within that margin. Signs are counted likewise. A percentage is null where the mean size is within the margin. Agreement between methods doesn't show that they're right.", "quantities": [{"quantity": "the energy of the equation, per molecule, in eV", "methods_and_checks": ["Plane-wave PAW DFT in VASP 6.6.1, at 0 K with no vibrations. rev-vdW-DF2 relaxed the structures, and r²SCAN+rVV10, optB88-vdW and BEEF-vdW are single points on those. These calculations missed our marks against measured monolayers, as their changes of work function are off by 69 to 87%, mostly too negative, and their energies are unchecked. A second, harder search of 55 random layers found a packing over 0.1 eV lower for 3 of them, by up to 0.3 eV (16%). It moved their changes of work function, which depend strongly on the packing, by about 0.14 eV (12%) on average, and by up to 1.6 eV."], "members": [{"member": "R–COOH → RCOO* + ½ H₂", "note": "A carboxylate has bent over, and binds through its carbon too, with two single C–O bonds. Its dipole is unlike the upright form's.", "rev-vdW-DF2": -3.32, "r²SCAN+rVV10": -3.48, "optB88-vdW": -3.79, "BEEF-vdW": -2.54}, {"member": "R–PO(OH)₂ → RPO₃H* + ½ H₂", "rev-vdW-DF2": -3.68, "r²SCAN+rVV10": -3.96, "optB88-vdW": -4.23, "BEEF-vdW": -2.96}, {"member": "R–SH → RS* + ½ H₂", "rev-vdW-DF2": -3.47, "r²SCAN+rVV10": -3.66, "optB88-vdW": -3.83, "BEEF-vdW": -3.01}], "agreement": {"margin": 0.1, "all methods": {"on_each_member's_sign": {"agree": 3, "disagree": 0}, "on_each_pair's_order": {"agree": 1, "disagree": 0, "too_close_to_tell": 2}}, "r²SCAN+rVV10 against rev-vdW-DF2": {"on_each_member's_sign": {"agree": 3, "disagree": 0}, "on_each_pair's_order": {"agree": 3, "disagree": 0}, "mean_difference": -0.21, "mean_absolute_difference_as_percent_of_the_mean_size": 6.0, "mean_absolute_difference_in_changes_between_members_as_percent_of_their_mean_size": 33.3}, "optB88-vdW against rev-vdW-DF2": {"on_each_member's_sign": {"agree": 3, "disagree": 0}, "on_each_pair's_order": {"agree": 2, "disagree": 0, "too_close_to_tell": 1}, "mean_difference": -0.46, "mean_absolute_difference_as_percent_of_the_mean_size": 13.2, "mean_absolute_difference_in_changes_between_members_as_percent_of_their_mean_size": 52.8}, "BEEF-vdW against rev-vdW-DF2": {"on_each_member's_sign": {"agree": 3, "disagree": 0}, "on_each_pair's_order": {"agree": 2, "disagree": 0, "too_close_to_tell": 1}, "mean_difference": 0.653, "mean_absolute_difference_as_percent_of_the_mean_size": 18.7, "mean_absolute_difference_in_changes_between_members_as_percent_of_their_mean_size": 88.9}}}, {"quantity": "the change of work function, in eV", "methods_and_checks": ["Plane-wave PAW DFT in VASP 6.6.1, at 0 K with no vibrations. rev-vdW-DF2 relaxed the structures, and r²SCAN+rVV10, optB88-vdW and BEEF-vdW are single points on those. These calculations missed our marks against measured monolayers, as their changes of work function are off by 69 to 87%, mostly too negative, and their energies are unchecked. A second, harder search of 55 random layers found a packing over 0.1 eV lower for 3 of them, by up to 0.3 eV (16%). It moved their changes of work function, which depend strongly on the packing, by about 0.14 eV (12%) on average, and by up to 1.6 eV."], "members": [{"member": "R–COOH → RCOO* + ½ H₂", "note": "A carboxylate has bent over, and binds through its carbon too, with two single C–O bonds. Its dipole is unlike the upright form's.", "rev-vdW-DF2": 0.38, "r²SCAN+rVV10": 0.33, "optB88-vdW": 0.45, "BEEF-vdW": 0.56}, {"member": "R–PO(OH)₂ → RPO₃H* + ½ H₂", "rev-vdW-DF2": -0.5, "r²SCAN+rVV10": -0.57, "optB88-vdW": -0.47, "BEEF-vdW": -0.36}, {"member": "R–SH → RS* + ½ H₂", "rev-vdW-DF2": -0.62, "r²SCAN+rVV10": -0.68, "optB88-vdW": -0.58, "BEEF-vdW": -0.46}], "agreement": {"margin": 0.3, "all methods": {"on_each_member's_sign": {"agree": 3, "disagree": 0}, "on_each_pair's_order": {"agree": 2, "disagree": 0, "too_close_to_tell": 1}}, "r²SCAN+rVV10 against rev-vdW-DF2": {"on_each_member's_sign": {"agree": 3, "disagree": 0}, "on_each_pair's_order": {"agree": 2, "disagree": 0, "too_close_to_tell": 1}, "mean_difference": -0.06, "mean_absolute_difference_as_percent_of_the_mean_size": 12.0, "mean_absolute_difference_in_changes_between_members_as_percent_of_their_mean_size": 2.0}, "optB88-vdW against rev-vdW-DF2": {"on_each_member's_sign": {"agree": 3, "disagree": 0}, "on_each_pair's_order": {"agree": 2, "disagree": 0, "too_close_to_tell": 1}, "mean_difference": 0.0467, "mean_absolute_difference_as_percent_of_the_mean_size": 9.3, "mean_absolute_difference_in_changes_between_members_as_percent_of_their_mean_size": 4.0}, "BEEF-vdW against rev-vdW-DF2": {"on_each_member's_sign": {"agree": 3, "disagree": 0}, "on_each_pair's_order": {"agree": 2, "disagree": 0, "too_close_to_tell": 1}, "mean_difference": 0.16, "mean_absolute_difference_as_percent_of_the_mean_size": 32.0, "mean_absolute_difference_in_changes_between_members_as_percent_of_their_mean_size": 4.0}}}]}